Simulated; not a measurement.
{"formula": "Cm2Cl3", "space_group": "C2/m", "property": "magnetic ground state among collinear orders", "method": {"name": "r²SCAN+rVV10", "program": "dft", "known_error": "On compounds of Ce, Yb and the actinides in our tests, it told rightly whether a magnet has a net moment or is an antiferromagnet in 29 of 41, and gave moments to 30 of 43 that have no magnetic order."}, "notes": ["The moments are spins alone, and a site's is that within a sphere whose radius is about 0.4 of its atom's shortest bond.", "A label such as Cm1 counts that element's sites, in the structure's order.", "The values with spin–orbit coupling rest on a further run, with no atom moved and the spins started along c. All the others leave it out.", "Nearly all the compounds of Cm from which the hull is built are copies of like elements' compounds, so a missing competing phase is likelier than usual."], "caution": "Some of these results are doubtful; see the notes after them.", "structure": {"cell": {"a": 15.283, "b": 3.907, "c": 10.201, "beta": 117.37}, "sites": [["Cm", "4i", 0.0889, 0, 0.4417], ["Cm", "4i", 0.3647, 0, 0.2074], ["Cl", "4i", 0.1582, 0, 0.0132], ["Cl", "4i", 0.2697, 0, 0.382], ["Cl", "4i", 0.4493, 0, 0.7771]], "relaxed_in": "r²SCAN+rVV10", "starting_structure": "a guess, made by putting other elements into another crystal's structure, with its cell estimated from like compounds, by learned potentials and a fit to DFT's volumes"}, "values": {"magnetic_order": "antiferromagnetic", "kind_of_order_is_decided_in_this_method": true, "net_moment_μB_per_formula_unit": 0.0, "site_moments_μB": {"Cm1": [6.89, -6.89], "Cm2": [6.76, -6.76]}, "with_spin_orbit": {"sizes_of_spin_moments_μB": {"Cm": {"from": 6.59, "to": 6.72}}}, "without_it_on_the_same_k_points": {"sizes_of_spin_moments_μB": {"Cm": {"from": 6.76, "to": 6.89}}}, "list_of_orders": [{"order": "the ground state's order (spins opposed in all of the Cm1–Cm1 pairs at 3.34 Å, none of the Cm1–Cm2 pairs at 3.75 Å, all of the Cm2–Cm2 pairs at 4.50 Å, all of the Cm1–Cm1 pairs at 4.94 Å and none of the Cm1–Cm2 pairs at 5.74 Å)", "energy_meV_per_magnetic_atom": -56}, {"order": "spins opposed in all of the Cm1–Cm1 pairs at 3.34 Å, none of the Cm1–Cm2 pairs at 3.75 Å, all of the Cm2–Cm2 pairs at 4.50 Å, none of the Cm1–Cm1 pairs at 4.94 Å and all of the Cm1–Cm2 pairs at 5.74 Å", "energy_meV_per_magnetic_atom": -55}, {"order": "spins opposed in all of the Cm1–Cm1 pairs at 3.34 Å, none of the Cm1–Cm2 pairs at 3.75 Å, none of the Cm2–Cm2 pairs at 4.50 Å, all of the Cm1–Cm1 pairs at 4.94 Å and none of the Cm1–Cm2 pairs at 5.74 Å", "energy_meV_per_magnetic_atom": -54}, {"order": "parallel spins", "energy_meV_per_magnetic_atom": 0}]}, "ground_state": {"method": "r²SCAN+rVV10", "program": "dft", "energy_above_hull_meV_per_atom": 40}, "notes_on_the_results": {"notes": ["By their coarse meshes of k-points, the list's energies can be several meV off.", "Spins are opposed in all of the Cm1–Cm1 pairs at 3.43 Å and in none of the Cm1–Cm2 pairs at 3.71 Å. The spins form alternating (1 0 −1) layers, 1.9 to 3.0 Å apart. The pairs that Cl bridges at over 140° are Cm–Cl–Cm at 5.72 Å (155°), all parallel.", "This is the lowest state found from 26 collinear starts. The list's distances and energies, per Cm, are from rougher runs with fewer k-points, on the structure relaxed from parallel spins. With the two compared states relaxed and with the full k-points, this state lies 62 meV per Cm below parallel spins. The list leaves out further states, from −53 up.", "At its size, the gap in r²SCAN+rVV10 is typically 20 to 40% too narrow, by our tests, and can be under half the real one."]}}